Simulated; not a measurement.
{"formula": "RaIn2O4", "space_group": "P2_1/m", "property": "band gap", "method": {"name": "HSE06, without phonons or spin–orbit coupling, but for the values that name the coupling", "program": "dft", "known_error": "In our tests on 31 oxides and halides of Zn, Cd, Ga, In, Ge, Sn or Sb, HSE06's gap was nearly always narrower than the measured one, by 0.55 eV on average."}, "notes": ["HSE06's band edges were sought on its k-mesh, at points where the ground state's bands lie at or near their edges, and where its own levels pointed to a narrower gap. So a place that symmetry doesn't fix is usually taken from those bands, and is only rough.", "The change that spin–orbit coupling makes to the gap is from HSE06 made self-consistent with it.", "Coordinates of k are in the reciprocal axes of the conventional cell.", "The remaining notes are on the crystal's structure and ground state.", "Nearly all the compounds of Ra from which the hull is built are copies of like elements' compounds, so a missing competing phase is likelier than usual."], "structure": {"cell": {"a": 6.413, "b": 4.39, "c": 8.253, "beta": 101.1}, "sites": [["Ra", "2e", 0.2303, 0.25, 0.4245], ["In", "2e", 0.3464, 0.25, 0.8716], ["In", "2e", 0.8447, 0.25, 0.8926], ["O", "2e", 0.0412, 0.25, 0.7028], ["O", "2e", 0.1454, 0.25, 0.068], ["O", "2e", 0.5608, 0.25, 0.6979], ["O", "2e", 0.637, 0.25, 0.0683]], "relaxed_in": "r²SCAN", "starting_structure": "a guess, made by putting other elements into another crystal's structure, with its cell estimated from like compounds, by learned potentials and a fit to DFT's volumes"}, "values": {"band_gap_eV": 3.38, "gap_type": "indirect", "valence_top_at": "near k = (0, 0.48, 0)", "conduction_bottom_at": "Γ", "least_direct_gap_eV": 3.5, "least_direct_gap_at": "Γ", "band_gap_with_spin_orbit_eV": 3.34, "least_direct_gap_with_spin_orbit_eV": 3.5}, "ground_state": {"method": "r²SCAN", "program": "dft", "energy_above_hull_meV_per_atom": 0, "band_gap_eV": 2.5, "band_gap_with_spin_orbit_eV": 2.47, "magnetic_order": "none"}, "run_times": {"this_property": ["HSE06 single point with band energies (14 atoms, 50 k-points, bands at 8 k-points): 33 s on 32 vCPUs (Intel Xeon).", "HSE06 single point with band energies (14 atoms, 18 k-points, bands at 2 k-points): 15 s on 16 vCPUs (Intel Xeon).", "HSE06+SOC single point with band energies (14 atoms, 18 k-points, bands at 2 k-points): 8.5 min on 32 vCPUs (Intel Xeon).", "Together these used 4.9 vCPU-hours."]}}